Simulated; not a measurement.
{"formula": "Gd3ScO6", "space_group": "R-3", "property": "effective masses", "method": {"name": "r²SCAN without spin–orbit coupling or phonons, as the bare bands' conductivity masses, averaged over each edge's carriers at 300 K", "program": "The DFT code and BoltzTraP2 26.3.1"}, "notes": ["A carrier's mass is the harmonic mean over directions.", "The distance to the next band is the least at one k-point, among the states within 0.1 eV of the edge.", "Spin–orbit coupling on its heavy atoms can change the masses markedly.", "The moments are held in their order, which a real crystal may have lost at 300 K. Another order, even of nearly the same energy, can halve or double a heavy mass.", "Coordinates of k are in the reciprocal axes of the conventional cell.", "The remaining notes are on the crystal's structure and ground state.", "The gap in r²SCAN is typically 20 to 30% too narrow, by our tests.", "r²SCAN can choose the wrong magnetic order, or give one to a crystal that really has none."], "caution": "Some of these results are doubtful; see the notes after them.", "structure": {"cell": {"a": 9.583, "c": 11.068}, "sites": [["Gd", "18f", 0.0409, 0.267, 0.2056], ["Sc", "3a", 0, 0, 0], ["Sc", "3b", 0, 0, 0.5], ["O", "18f", 0.0276, 0.1845, 0.8814], ["O", "18f", 0.0281, 0.2074, 0.404]], "relaxed_in": "r²SCAN", "starting_structure": "a guess, made by putting other elements into another crystal's structure, and relaxing or resizing it with learned potentials"}, "values": {"electron_mass_mₑ": 0.92, "electron_masses_by_direction_mₑ": {"in the ab plane": 0.97, "along c": 0.82}, "electron_density_of_states_mass_mₑ": 0.84, "effective_density_of_conduction_states_at_300_K_per_cm3": 1.9e+19, "conduction_bottom_at": "Γ", "distance_to_the_next_conduction_band_of_its_spin_eV": 0.16, "hole_mass_mₑ": 6.7, "hole_masses_by_direction_mₑ": {"in the ab plane": 6.6, "along c": 7.0}, "hole_density_of_states_mass_mₑ": 13, "effective_density_of_valence_states_at_300_K_per_cm3": 1.2e+21, "valence_top_at": "near k = (0.26, 0.64, 0.08)", "distance_to_the_next_valence_band_of_its_spin_eV": 0.0}, "ground_state": {"method": "r²SCAN", "program": "dft", "energy_above_hull_meV_per_atom": 0, "magnetic_order": "antiferromagnetic"}, "notes_on_the_results": {"on_the_method": {"known_error": "We have no test on magnets or on bands as narrow as its holes', whose masses depend strongly on the functional, and whose real carriers often hop as small polarons."}}, "run_times": {"this_property": ["r²SCAN single point with band energies, 6 runs (20 atoms, 128 k-points, spin-polarised): from 28 s (bands at 1 k-point) to 4.3 min (bands at 271 k-points) on 16 vCPUs, summing to 14 min.", "BoltzTraP2, band interpolation and Boltzmann transport (20 atoms, 24 bands, 472 irreducible k-points): 10 s on 4 vCPUs (AMD EPYC).", "Together these used 3.6 vCPU-hours."]}}